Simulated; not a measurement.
{"material": "amorphous Si₁₈Ga₁₂Te₇₀", "family": "chalcogenide glasses", "design": {"Ge": 0, "As": 0, "Sb": 0, "Si": 18, "Ga": 12, "chalcogens": {"Te": 100}}, "nominal_atomic_percent": {"Si": 18, "Ga": 12, "Te": 70.0}, "method": "One small cell of this glass, which a learned potential quenched from the melt. r²SCAN-D3 in the DFT code relaxed the atoms without spin, in a cell whose volume the potential had set, and HSE06 was run on the result. A gap lies between a cell's highest filled and lowest empty levels at Γ. The gap without tail states leaves about four orbitals per hundred atoms out of each band. The formation energy is from the elements' crystals, with no correction. The quench is many orders of magnitude faster than any real melt's, and the glass has no hydrogen or pores, so a deposited film may be denser or lighter. This composition may crystallise or unmix when it is really melted. In tests r²SCAN-D3 lowered the potential's resting cells by 20 to 75 meV/atom, so the potential's structures are approximate.", "check_against_measurements": "None of these values has been checked against measurements.", "atoms_in_the_cell": {"Ga": 10, "Si": 15, "Te": 58}, "shows_crystalline_order": false, "formation_energy_ev_per_atom": -0.055, "r2scan_gap_ev": 0.758, "r2scan_gap_without_tail_states_ev": 1.207, "hse06_gap_ev": 1.128, "hse06_gap_without_tail_states_ev": 1.611, "relaxation": {"converged": true, "steps": 41, "energy_change_ev": -3.432, "largest_force_left_ev_per_angstrom": 0.045}, "structure_from_the_learned_potential": {"cubic_cell_side_angstrom": 14.406, "positions_angstrom": {"Ga": [[3.184, 4.508, 9.708], [13.769, 12.293, 8.488], [2.393, 8.537, 1.68], [7.208, 9.747, 9.626], [13.819, 6.435, 13.228], [14.22, 8.531, 7.109], [5.182, 7.326, 7.552], [3.359, 5.269, 13.734], [3.559, 3.916, 6.162], [4.304, 13.673, 5.438]], "Si": [[1.106, 1.847, 3.912], [12.091, 13.813, 11.713], [7.601, 12.873, 7.22], [12.953, 8.252, 1.386], [10.704, 8.461, 2.045], [5.588, 6.025, 1.654], [9.396, 0.361, 4.416], [2.967, 10.367, 8.883], [6.06, 12.936, 3.947], [12.754, 14.069, 2.727], [5.047, 11.788, 2.153], [4.73, 13.715, 14.073], [9.622, 6.887, 10.688], [1.375, 4.916, 6.379], [4.794, 1.883, 12.195]], "Te": [[0.23, 13.922, 4.431], [11.727, 8.134, 9.935], [8.896, 0.604, 6.869], [2.529, 11.747, 4.978], [7.55, 11.323, 5.206], [13.412, 12.768, 0.655], [13.65, 5.826, 1.365], [1.219, 7.179, 5.292], [12.323, 2.063, 1.987], [4.782, 10.316, 10.64], [6.504, 11.945, 0.097], [13.29, 10.848, 6.377], [4.13, 13.9, 11.645], [4.746, 6.546, 9.987], [2.635, 3.27, 12.098], [2.943, 12.891, 1.258], [6.492, 4.164, 3.004], [1.926, 7.065, 12.408], [5.902, 5.637, 13.591], [5.389, 5.647, 5.508], [3.599, 1.809, 4.44], [1.962, 12.693, 8.826], [12.888, 0.382, 8.061], [12.751, 8.839, 13.346], [8.574, 1.027, 12.339], [12.707, 4.665, 11.676], [4.001, 9.576, 6.75], [8.745, 11.817, 9.172], [8.528, 5.711, 8.753], [0.199, 9.602, 2.71], [9.479, 10.134, 0.795], [7.796, 8.132, 7.523], [6.787, 2.525, 10.786], [4.519, 9.494, 3.188], [10.306, 6.107, 4.566], [0.355, 1.525, 9.697], [1.001, 8.899, 9.452], [2.993, 5.891, 1.945], [5.401, 1.686, 0.239], [10.146, 5.164, 12.485], [9.692, 6.13, 1.843], [2.76, 9.407, 13.677], [14.315, 0.476, 12.218], [6.795, 8.216, 2.068], [10.585, 0.939, 10.386], [10.611, 8.882, 4.514], [10.388, 2.64, 4.035], [8.198, 8.615, 11.81], [14.054, 3.421, 5.301], [12.544, 11.565, 10.694], [10.949, 13.349, 13.919], [4.319, 2.681, 8.3], [7.326, 0.471, 2.988], [10.841, 12.804, 3.806], [5.265, 13.52, 7.885], [0.788, 5.115, 8.82], [0.812, 2.321, 1.477], [12.15, 6.888, 7.541]]}}, "structure_relaxed_by_dft": {"cubic_cell_side_angstrom": 14.406, "positions_angstrom": {"Ga": [[3.26, 4.319, 9.721], [13.468, 11.995, 8.617], [2.374, 8.418, 1.803], [7.209, 9.892, 9.629], [13.848, 6.366, 13.283], [0.132, 8.385, 7.222], [5.047, 7.315, 7.621], [3.789, 5.261, 13.82], [3.518, 3.48, 6.25], [4.117, 13.681, 4.759]], "Si": [[1.066, 1.857, 3.726], [11.719, 14.001, 11.378], [6.766, 12.943, 7.025], [13.011, 8.07, 1.397], [10.921, 8.833, 2.168], [5.929, 6.07, 1.944], [9.045, 0.614, 4.585], [3.138, 9.992, 9.135], [6.078, 12.912, 3.527], [12.463, 14.055, 3.32], [5.08, 11.704, 1.768], [5.176, 13.51, 13.636], [9.666, 7.158, 10.557], [1.374, 4.535, 6.542], [5.234, 1.794, 11.915]], "Te": [[0.23, 14.059, 4.805], [11.411, 8.458, 9.304], [7.581, 0.913, 6.582], [2.102, 12.113, 3.94], [7.281, 11.369, 5.113], [12.851, 12.424, 1.404], [13.486, 5.601, 1.34], [1.706, 6.907, 5.732], [12.162, 2.024, 2.422], [4.863, 10.128, 10.881], [6.629, 11.483, 14.19], [13.502, 10.634, 6.445], [4.603, 13.849, 11.198], [4.738, 6.383, 10.009], [3.067, 3.178, 12.21], [3.197, 13.015, 0.718], [6.926, 4.654, 3.852], [2.074, 6.825, 12.574], [6.372, 5.376, 13.942], [4.795, 5.716, 5.398], [3.606, 1.898, 4.082], [1.339, 11.685, 10.017], [13.466, 0.31, 8.208], [12.918, 8.8, 13.398], [9.27, 2.321, 12.094], [12.768, 4.753, 11.521], [3.989, 9.638, 6.86], [8.176, 12.217, 8.943], [8.433, 5.834, 8.837], [0.194, 9.114, 3.018], [10.409, 11.166, 1.229], [7.609, 8.155, 7.558], [7.09, 2.473, 10.309], [4.187, 9.801, 3.201], [10.865, 6.584, 5.251], [1.104, 0.477, 10.215], [1.033, 8.651, 9.74], [3.33, 5.824, 2.031], [6.052, 1.434, 14.243], [10.308, 5.542, 12.4], [9.29, 7.165, 1.185], [2.659, 9.208, 13.775], [13.949, 0.22, 12.507], [6.973, 8.379, 2.249], [11.28, 1.397, 9.654], [10.496, 9.223, 4.601], [10.018, 2.862, 4.25], [8.456, 8.955, 11.751], [14.017, 3.476, 5.067], [11.737, 11.669, 10.532], [9.771, 14.097, 12.956], [4.238, 2.292, 8.43], [7.815, 14.403, 2.477], [10.857, 13.305, 5.107], [4.294, 13.266, 7.319], [0.738, 4.581, 8.99], [0.595, 1.73, 1.311], [12.453, 6.578, 7.564]]}}, "run_times": ["a learned potential's quench at 0.5 K/ps in LAMMPS, 4 melts to a run, 4 runs (400 atoms): 4,754 to 4,927 s each on 4 vCPUs (AMD EPYC).", "a learned potential's quench of 6 small cells in LAMMPS (80 atoms): 199 s on 4 vCPUs (AMD EPYC).", "r²SCAN-D3 relaxation, 6 runs (80 to 83 atoms): 362 to 751 s each on 16 vCPUs (AMD EPYC, Intel Xeon).", "r²SCAN-D3 single point, 6 runs (80 to 83 atoms): 11 to 20 s each on 16 vCPUs (AMD EPYC, Intel Xeon).", "HSE06 single point, 6 runs (80 to 83 atoms): 28 to 149 s each on 16 vCPUs (AMD EPYC, Intel Xeon)."]}